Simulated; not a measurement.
{"film": "amorphous Ga–Zn oxide (Ga:Zn = 1:1)", "defect": "one added O", "series": "Added O atoms in amorphous Ga–Zn oxide (Ga:Zn = 1:1), from site to site", "method": "Plane-wave PAW DFT in our DFT code, at the one k-point (¼, ¼, ¼) and at the film's own fixed lattice. r²SCAN found the structures, with the middle of a smooth cutoff at 330 eV in the searches and then at 540 eV. HSE06, DD-PBE0 and HISS are single points at those structures, at 510 eV. DD-PBE0 has 1/ε∞ = 0.306 of exact exchange, by the film's calculated ε∞, and HISS is a double range-separated hybrid. An even number of electrons was relaxed without spin, and then tested for a lower magnetic state in r²SCAN, but in the hybrids only at a peroxide's saddles with a narrow gap. \"HSE06, relaxed\" is no single point, but has each structure converged again in HSE06. At each charge DFT relaxed starting structures about the site. Where a first round of those gave a form of the wanted sort, with an even number of electrons, a learned potential proposed more. The lowest form of that sort was taken, which needn't be the lowest in the cell. Where hops were searched, it then settled, step by step, into any lower minimum that it reaches with its charge kept, either over less than 0.2 eV or, if that minimum is no hop away, by a way no higher than its lowest hop. The film wasn't annealed about it. At −2 the added O is an oxide ion like the rest, and is taken to be the one that is left over when all O are matched to the perfect film's sites by the least movement. At 0 two O are bonded, as a peroxide. The first starts lay within about 3.5 Å of the chosen O, and were followed wherever they relaxed to. The charge −1, which has one hole within 4.2 Å of the added O, was searched from their forms. A single hole counts as trapped if two atoms have at least 0.45 of its spin in r²SCAN, by Hirshfeld's moments. r²SCAN tends to spread a hole, and to distort the film too little about it. It may find none where a hybrid would, and the hybrids' single points may bind one too weakly. That, or a missed form, would make the correlation energy U too low. So a hole was also relaxed in HSE06 directly, with the metals pushed back from one O near the defect, and the spin set there. It began from r²SCAN's lowest minimum, or from the form with no hole, and r²SCAN's starts may include its result. In \"HSE06, relaxed\", levels and comparisons between sites take the lower of the two forms, unless that hole went over 4.2 Å away. Where it's over 0.1 eV the lower, those comparisons leave out the other methods' values that involve this charge, as a film's means always do. They leave out those values in every method where HSE06's hole didn't stay at the defect, and r²SCAN's lies over 0.2 eV above one that spread or went elsewhere. A hop moves the defect by over 1.5 Å, or changes which anions are bonded to each other. It keeps its charge all the way, and in r²SCAN has a barrier back of at least 0.15 eV. Ways on which the charge leaves for a band weren't aimed at, and don't count. An oxide ion often moves by pushing on the next, so any O within 3 Å of it may make that move. But where the spare's own place moves no more than 1.5 Å, it's called a rearrangement, and isn't ranked among the ion's hops. A peroxide's paths were searched without spin, so a lower one on which its two holes part would be missed. A hop's barrier is r²SCAN's highest saddle over the start, with no zero-point energy or correction for images. Where it has several, those within 0.1 eV of that one were tested too, and some lower ones, as where its prefactor is large. So was every saddle at which a peroxide's bond is over 1.6 Å long, or shared with a third O, as the hybrids raise those. Its rate adds the waiting time over any of them that lengthens the wait by a quarter or more in some method. An untested one may still be the slowest. A rate is along that one way, and counts no time in any minimum but the start. A hop's end may fall further. A single hop may be undone, so these aren't the activation energies of diffusion. Climbing-image nudged elastic bands (NEBs) ran towards the likeliest neighbouring minima. A saddle was sought at each hump, and any that converged was relaxed down both sides, until saddles, or NEBs with no hump, joined the two ends, or a few rounds had run. The lowest hops found are given, with each sort of end in turn. Rates are from harmonic transition-state theory with quantum modes and no thermal expansion, times Skodje and Truhlar's tunnelling factor for a parabolic barrier. A prefactor is one saddle's rate divided by exp(−barrier/kT), so it includes the zero-point energy, which the barrier leaves out. Every method's rate has r²SCAN's prefactor, in which any other mode within 15 cm⁻¹ of zero counts as 15. The modes are the whole cell's, at the lower cutoff. Structures and charges are r²SCAN's. A way that was still unjoined after a few rounds of NEBs was dropped, unless those put it under every joined hop, in which case more were run. In, Ga and Zn count as bonded to O, F or N within 2.65, 2.35 and 2.5 Å, and to Cl within 0.35 more. Two anions are bonded within 2.1 Å, or 2.3 with Cl. A metal's count of O leaves out an added O₂. Its bond to O is broken or made if it passes that length by 0.15 Å on both sides.", "film's_making": "The film is modelled by 8 cubic, periodic and stoichiometric cells of 162 atoms, with no surface and no hydrogen of their own. A learned potential cooled each from a melt, at 10 K/ps from 1,900 to 700 K, at no pressure. r²SCAN relaxed the cells to zero pressure, though a cube keeps a shear stress of about 1 GPa, and aged them: it put a vacancy (neutral, and +2) or a proton at each O, or a hydride beside each metal atom, relaxed, undid that and relaxed again, and kept any form that was over 0.04 eV lower with no O–O or metal–metal bond. A wider search can still find lower ones. A sputtered or ALD film isn't made so, and its structure may differ.", "known_errors": "At 14 sites of seven such defects in two compositions, r²SCAN's search was repeated with about twice the starts and paths. Two, of F and Cl in an O's place, found lower starts and hadn't ended. Of the others' 14 lowest barriers, eight stayed within 0.05 eV, and six fell, by 3 to 23%, so a lower hop is often missed. Converged again in cells four times as large, in r²SCAN at the lower cutoff, 13 barriers moved by 0.06 eV (root mean square; 4% of their mean), and one of them by about 20%. Another, which moves 26 atoms, didn't converge there. At the same structures, 94 r²SCAN barriers, none of them O₂'s, differed in VASP by 0.05 eV (root mean square; 4% of their mean), and the oxide ion's by 9%. Against the RPA at the same structures, 131 barriers of F, Cl, N₂ and the oxide ion differed by 8% in r²SCAN, 4% in HSE06, 5% in DD-PBE0 and 14% in HISS (root mean squares, over their mean of 1.3 eV). But 31 of a peroxide were on average 5% under the RPA's in r²SCAN, and 28% over it in HSE06, 33% in DD-PBE0 and 55% in HISS. These defects' prefactors weren't tested, and nor was the harmonic approximation.", "lab_check": "We know of no measured barrier or rate that is surely this defect's, so these values are unchecked.", "cell": {"atoms": "Ga36 Zn36 O90", "side_Å": 12.64, "film's_density_g/cm³": 5.17}, "site": "cell 4, site 148, an O that was chosen at random, apart from its cell's others, though its defect then led to a lower form of the cell", "charges": [{"charge": "−2", "start": {"it_is": "an oxide ion", "its_anions": [{"atom": "O", "its_metals_(and_how_many_O_each_has)": "Ga at 1.85 Å (4 O), Zn at 1.92 Å (4 O), Zn at 1.97 Å (4 O)", "Bader_charge_e": -1.28}]}, "other_charges'_lowest_forms,_with_electrons_at_the_conduction_edge": {"0": {"away_Å": 6.2, "over_this_start,_with_that_move_but_no_barrier_eV": {"r²SCAN": 2.79, "HSE06": 3.25, "DD-PBE0": 4.26, "HISS": 3.87, "HSE06, relaxed": 3.26}}, "−1": {"away_Å": 6.1, "over_this_start,_with_that_move_but_no_barrier_eV": {"r²SCAN": 1.46, "HSE06": 2.16, "DD-PBE0": 2.75, "HISS": 2.58, "HSE06, relaxed": 2.05}}}, "search": "64 relaxations at neighbouring places, 35 NEBs and 33 saddles, some of which may be the same", "hops": [{"hop": "the spare oxide ion moves on", "the_spare's_place_moves,_whichever_O_takes_it,_by_Å": 1.61, "saddles_on_the_way": 1, "film's_change": {"furthest_move": "O by 1.61 Å", "move_over_0.5_Å": "2 O and 1 Ga", "bonds_broken": "1 Zn–O", "bonds_made": "2 Ga–O"}, "saddle": {"its_unstable_mode_moves_most": "O", "moving_O's_metals": "Ga at 1.81 Å (4 O), Zn at 1.88 Å (4 O)", "atoms_within_3.5_Å_of_the_moving_O_xyz": "O 0.00 0.00 0.00; Ga -1.11 -0.83 -1.17; Zn 1.78 0.53 -0.29; Ga 1.42 -1.80 1.39; O 0.16 -1.89 -2.06; O 2.37 -0.23 1.48; O -1.95 0.20 2.09; Zn -0.69 1.65 2.32; O -2.66 -1.41 -0.24; O -1.83 0.36 -2.49; Zn -0.10 2.78 -1.73; O 0.34 -1.33 3.09; O 2.80 -0.04 -1.96; Zn 2.07 -1.93 -1.95; O 2.64 2.20 0.26", "imaginary_wavenumber_cm⁻¹": 134}, "end": {"it_is": "an oxide ion", "its_anions": [{"atom": "O", "its_metals_(and_how_many_O_each_has)": "Ga at 1.89 Å (5 O), Zn at 1.91 Å (4 O), Ga at 1.95 Å (6 O)", "Bader_charge_e": -1.29}]}, "end_over_the_start_eV": {"r²SCAN": 0.49, "HSE06": 0.5, "DD-PBE0": 0.52, "HISS": 0.57}, "barrier_eV": {"r²SCAN": 0.84, "HSE06": 0.86, "DD-PBE0": 0.87, "HISS": 0.91, "HSE06, relaxed": 0.86}, "barrier's_range_across_methods": {"eV": 0.07, "percent_of_their_mean": 9}, "zero-point_change_eV": -0.02, "rates": {"100 °C": {"prefactor_THz": 37.0, "log10_of_the_rate_per_second": {"r²SCAN": 2.3, "HSE06": 2.0, "DD-PBE0": 1.8, "HISS": 1.3, "HSE06, relaxed": 1.9}, "range_in_decades": 1.0}, "250 °C": {"prefactor_THz": 37.0, "log10_of_the_rate_per_second": {"r²SCAN": 5.5, "HSE06": 5.3, "DD-PBE0": 5.1, "HISS": 4.8, "HSE06, relaxed": 5.3}, "range_in_decades": 0.7}, "400 °C": {"prefactor_THz": 37.0, "log10_of_the_rate_per_second": {"r²SCAN": 7.3, "HSE06": 7.2, "DD-PBE0": 7.0, "HISS": 6.8, "HSE06, relaxed": 7.1}, "range_in_decades": 0.6}}, "notes": ["At the end, relaxing in HSE06 led to another structure, with a move of 0.8 Å, so that has no value."]}, {"hop": "the spare oxide ion moves on", "the_spare's_place_moves,_whichever_O_takes_it,_by_Å": 4.94, "saddles_on_the_way": 4, "film's_change": {"furthest_move": "O by 2.48 Å", "move_over_0.5_Å": "8 O, 3 Zn and 4 Ga", "bonds_broken": "6 Ga–O and 8 Zn–O", "bonds_made": "7 Ga–O and 8 Zn–O"}, "saddle": {"its_unstable_mode_moves_most": "O", "moving_O's_metals": "Ga at 1.86 Å (5 O), Zn at 1.87 Å (5 O)", "atoms_within_3.5_Å_of_the_moving_O_xyz": "O 0.00 0.00 0.00; Ga 1.80 -0.29 -0.37; Zn -0.44 -0.14 1.81; Ga -0.19 -2.49 0.11; Zn 0.06 2.07 -1.47; O 1.49 0.76 -1.91; O 1.46 -2.19 -0.57; O -2.65 -0.43 1.10; O 1.52 -0.31 2.50; O -0.35 -2.20 1.94; Ga -2.90 1.02 -0.01; O -1.87 2.24 -0.99; O 2.90 1.21 0.55; O -1.85 -2.79 -0.64; O -1.18 1.18 2.98", "imaginary_wavenumber_cm⁻¹": 158}, "end": {"it_is": "an oxide ion", "its_anions": [{"atom": "O", "its_metals_(and_how_many_O_each_has)": "Zn at 1.94 Å (5 O), Ga at 1.95 Å (5 O), Zn at 2.03 Å (4 O), Zn at 2.24 Å (5 O)", "Bader_charge_e": -1.32}]}, "end_over_the_start_eV": {"r²SCAN": 0.15, "HSE06": 0.09, "DD-PBE0": 0.01, "HISS": -0.19, "HSE06, relaxed": 0.09}, "barrier_eV": {"r²SCAN": 1.04, "HSE06": 1.04, "DD-PBE0": 1.02, "HSE06, relaxed": 1.05}, "barrier's_range_across_methods": {"eV": 0.13, "percent_of_their_mean": 13}, "zero-point_change_eV": 0.01, "other_saddles_that_slow_it": [{"over_r²SCAN's_highest_eV": {"r²SCAN": -0.08, "HSE06": -0.06, "DD-PBE0": 0.0, "HISS": 0.12}, "imaginary_wavenumber_cm⁻¹": 131, "zero-point_change_eV": -0.04, "prefactor_THz": {"100 °C": 1400.0, "250 °C": 1500.0, "400 °C": 1500.0}}, {"over_r²SCAN's_highest_eV": {"r²SCAN": -0.18, "HSE06": -0.11, "DD-PBE0": -0.02, "HISS": 0.12}, "imaginary_wavenumber_cm⁻¹": 144, "zero-point_change_eV": -0.07, "prefactor_THz": {"100 °C": 1600.0, "250 °C": 1400.0, "400 °C": 1300.0}}, {"over_r²SCAN's_highest_eV": {"r²SCAN": -0.25, "HSE06": -0.23, "DD-PBE0": -0.19, "HISS": -0.05}, "imaginary_wavenumber_cm⁻¹": 146, "zero-point_change_eV": -0.04, "prefactor_THz": {"100 °C": 1400.0, "250 °C": 1400.0, "400 °C": 1400.0}}], "rates": {"100 °C": {"prefactor_THz": 670.0, "log10_of_the_rate_per_second": {"r²SCAN": 0.7, "HSE06": 0.7, "DD-PBE0": 0.8, "HISS": 0.9, "HSE06, relaxed": 0.7}, "range_in_decades": 0.2}, "250 °C": {"prefactor_THz": 950.0, "log10_of_the_rate_per_second": {"r²SCAN": 4.9, "HSE06": 4.8, "DD-PBE0": 4.8, "HISS": 4.8, "HSE06, relaxed": 4.8}, "range_in_decades": 0.1}, "400 °C": {"prefactor_THz": 1100.0, "log10_of_the_rate_per_second": {"r²SCAN": 7.1, "HSE06": 7.1, "DD-PBE0": 7.0, "HISS": 7.0, "HSE06, relaxed": 7.1}, "range_in_decades": 0.1}}, "notes": ["Its prefactor is unusually large, as the modes are much softer at the saddle. The harmonic rate may be too high.", "Its rates count the other saddles given too, while the barrier and the prefactor beside them are those of r²SCAN's highest alone. A height over it is from single points at both saddles, as the search left them, with spin tested only at a narrow gap. Relaxed HSE06 takes HSE06's.", "Much of the cell rearranges on the way, so its barrier and prefactor may depend strongly on the cell's size."]}], "barriers_of_the_other_hops_that_were_found,_in_r²SCAN_at_the_lower_cutoff_eV": [1.4, 1.43, 1.66, 1.82, 2.07], "notes": ["While its hops were searched, it settled 0.10 eV under the first search's lowest form, in r²SCAN, and they start from there."]}, {"charge": "0", "start": {"it_is": "a peroxide ion", "bonds": ["O–O at 1.518 Å"], "its_anions": [{"atom": "O", "its_metals_(and_how_many_O_each_has)": "Zn at 2.03 Å (4 O), Zn at 2.13 Å (4 O), Zn at 2.20 Å (5 O), Zn at 2.43 Å (6 O)", "Bader_charge_e": -0.74}, {"atom": "O", "its_metals_(and_how_many_O_each_has)": "Zn at 1.95 Å (6 O), Zn at 2.07 Å (4 O)", "Bader_charge_e": -0.73}]}, "other_charges'_lowest_forms,_with_electrons_at_the_conduction_edge": {"−1": {"away_Å": 1.8, "over_this_start,_with_that_move_but_no_barrier_eV": {"r²SCAN": -1.33, "HSE06": -1.09, "DD-PBE0": -1.52, "HISS": -1.29, "HSE06, relaxed": -1.21}}, "−2": {"away_Å": 6.2, "over_this_start,_with_that_move_but_no_barrier_eV": {"r²SCAN": -2.79, "HSE06": -3.25, "DD-PBE0": -4.26, "HISS": -3.87, "HSE06, relaxed": -3.26}}}, "search": "36 relaxations at neighbouring places, 15 NEBs and 20 saddles, some of which may be the same", "hops": [{"hop": "the O–O bond passes to another pair of O", "saddles_on_the_way": 1, "film's_change": {"furthest_move": "O by 1.01 Å", "move_over_0.5_Å": "1 O and 1 Zn", "bonds_made": "1 Ga–O and 1 Zn–O"}, "saddle": {"its_unstable_mode_moves_most": "O", "bonds": ["O–O at 1.938 Å"], "its_anions": [{"atom": "O", "its_metals_(and_how_many_O_each_has)": "Ga at 1.88 Å (4 O), Zn at 2.01 Å (5 O), Zn at 2.02 Å (5 O)", "Bader_charge_e": -0.98}, {"atom": "O", "its_metals_(and_how_many_O_each_has)": "Zn at 2.03 Å (4 O), Zn at 2.03 Å (5 O), Zn at 2.19 Å (6 O), Zn at 2.45 Å (6 O)", "Bader_charge_e": -0.74}], "moving_O's_metals": "Zn at 2.03 Å (4 O), Zn at 2.03 Å (5 O), Zn at 2.19 Å (6 O), Zn at 2.45 Å (6 O)", "atoms_within_3.5_Å_of_the_moving_O_xyz": "O 0.00 0.00 0.00; O -0.25 0.07 1.92; Zn -1.70 -0.97 -0.54; Zn 1.55 -0.52 1.21; O 0.43 0.29 -2.06; Zn -0.94 1.85 -0.68; Zn 0.88 -1.55 -1.67; O -2.03 1.88 0.87; O 0.66 2.82 0.56; Zn -0.43 2.07 2.08; O -2.34 0.68 -1.75; O -1.17 -1.77 -2.22; O 2.67 -1.47 -0.59; O -2.51 -1.53 1.01; Ga -1.60 -1.09 2.53; Zn 1.50 2.00 -2.11; O 2.90 0.77 1.55; Ga -1.28 -0.09 -3.18; Ga 2.39 2.38 0.86", "imaginary_wavenumber_cm⁻¹": 264}, "end": {"it_is": "a peroxide ion", "bonds": ["O–O at 1.507 Å"], "its_anions": [{"atom": "O", "its_metals_(and_how_many_O_each_has)": "Ga at 1.90 Å (4 O), Zn at 2.05 Å (5 O), Zn at 2.40 Å (5 O)", "Bader_charge_e": -0.72}, {"atom": "O", "its_metals_(and_how_many_O_each_has)": "Zn at 1.95 Å (5 O), Zn at 2.06 Å (4 O), Zn at 2.40 Å (6 O)", "Bader_charge_e": -0.7}]}, "end_over_the_start_eV": {"r²SCAN": 0.33, "HSE06": 0.32, "DD-PBE0": 0.3, "HISS": 0.29, "HSE06, relaxed": 0.32}, "barrier_eV": {"r²SCAN": 0.77, "HSE06": 1.21, "DD-PBE0": 1.3, "HISS": 1.46, "HSE06, relaxed": 1.22}, "barrier's_range_across_methods": {"eV": 0.69, "percent_of_their_mean": 58}, "zero-point_change_eV": -0.02, "rates": {"100 °C": {"prefactor_THz": 3.9, "log10_of_the_rate_per_second": {"r²SCAN": 2.2, "HSE06": -3.7, "DD-PBE0": -5.0, "HISS": -7.2, "HSE06, relaxed": -3.9}, "range_in_decades": 9.4}, "250 °C": {"prefactor_THz": 3.5, "log10_of_the_rate_per_second": {"r²SCAN": 5.1, "HSE06": 0.9, "DD-PBE0": 0.0, "HISS": -1.5, "HSE06, relaxed": 0.8}, "range_in_decades": 6.7}, "400 °C": {"prefactor_THz": 3.3, "log10_of_the_rate_per_second": {"r²SCAN": 6.8, "HSE06": 3.5, "DD-PBE0": 2.8, "HISS": 1.6, "HSE06, relaxed": 3.4}, "range_in_decades": 5.2}}, "notes": ["At the saddle, in HSE06, DD-PBE0 and HISS, it's at least partly spin-polarised, though the structure was found without spin."]}], "barriers_of_the_other_hops_that_were_found,_in_r²SCAN_at_the_lower_cutoff_eV": [1.3, 1.4, 1.66, 1.69, 2.08], "notes": ["r²SCAN's search found a way at about 0.62 eV on which its charge or spin doesn't stay in place, and which isn't counted.", "In r²SCAN, HSE06, DD-PBE0, HISS and relaxed HSE06, another charge's lowest form lies under the top of every hop that was found, so it may sooner change its charge in a film that has free electrons. Doing so in place may take more."]}], "note_on_the_runs": "A run of rough relaxations has up to four, with the time of all and the steps of the longest.", "run_times": ["rough r²SCAN relaxations of a search, in our DFT code, 48 runs (163 atoms): 233 to 2,114 s each on 4 vCPUs (AMD EPYC, AMD EPYC 9755, Intel Xeon).", "rough r²SCAN bands, with their saddles and descents, in our DFT code, 90 runs (163 atoms): 165 to 4,255 s each on 4 vCPUs (AMD EPYC, AMD EPYC 9755, Intel Xeon).", "r²SCAN saddle search and single point, in our DFT code, 3 runs (163 atoms): 275 to 574 s each on 8 vCPUs (Intel Xeon, Intel Xeon 6975P-C).", "single points in HSE06, DD-PBE0, HISS, with the search for lower states, in our DFT code, 6 runs (163 atoms): 36 to 175 s each on one H100.", "HSE06 saddle search and single point, in our DFT code, 3 runs (163 atoms): 24 to 35 s each on one H100.", "r²SCAN relaxation and single point, in our DFT code, 3 runs (163 atoms): 170 to 306 s each on 8 vCPUs (AMD EPYC, AMD EPYC 9755, Intel Xeon).", "HSE06 relaxation and single point, in our DFT code, 3 runs (163 atoms): 19 to 22 s each on one H100.", "the whole cell's rough r²SCAN force constants, by finite differences, in our DFT code, 8 runs (163 atoms): 148 to 223 s each on one H100.", "single points in r²SCAN, HSE06, DD-PBE0, HISS, with the search for lower states, in our DFT code, 4 runs (163 atoms): 37 to 49 s each on one H100."]}